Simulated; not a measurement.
{"property": "nucleation of a metal on a surface: a small cluster", "metal": "Fe", "atoms": 2, "substrate": "bare InP(110)", "series": ["Fe clusters on bare InP(110), by the number of atoms", "Clusters of 2 atoms on bare InP(110), by the metal", "Clusters of 2 Fe atoms, by the substrate"], "slab": "The slab was cut from the bulk crystal, with 5 atomic layers and a bare, relaxed back. The lowest 2 are held. Its cell has 60 atoms.", "method": "Plane-wave PAW DFT, with a dipole correction, a 2×2 k-mesh shifted off Γ and 0.03 eV of Gaussian smearing, from which the energies are extrapolated to none. r²SCAN+rVV10 (cutoff 510 eV) chose the structures. PBEsol (420 eV) and rev-vdW-DF2 (420 eV) relaxed those again wherever they give a value, with no wider search. All are on r²SCAN+rVV10's lattice. HSE06+D3(BJ) (420 eV) gives single points on r²SCAN+rVV10's structures. In the DFT code each final energy had a search for lower electronic states with collinear spins, which doesn't try every magnetic order. There is no spin–orbit, zero-point or thermal term, and no vibrations were calculated. The free atom is in each method's lowest state, which needn't be the real atom's.", "search": "The learned potentials PET-MAD-S v1.6.0 and PET-OMat-S v1.0.0 (with D3) and a third one relaxed 486 random, grown and altered starts, some of them as deep as the lone adatom, and any that split or came within 4.3 Å of its periodic image was dropped. r²SCAN+rVV10 at 450 eV on a 1×1 k-mesh shifted off Γ began to relax 18 of their low structures, and went on with 4, of which 3 had the full settings. A potential also chose some of the relaxations' steps, but every structure here ends on DFT's own forces (at most 0.06 eV/Å, or 0.08 in the other relaxed methods). PBEsol's values for the lowest cluster of 2 are from another structure, which another search had chosen, and which is 0.09 eV lower in that method. rev-vdW-DF2's values for the lowest cluster of 2 are from another structure, which another search had chosen, and which is 0.08 eV lower in that method. The lone adatom was relaxed from a structure that another search had found. The lowest cluster was relaxed from a structure that another search had found.", "definitions": "On the learned potentials most of this metal's clusters break bonds of this surface, so flat and heaped ones aren't compared. The energies are of the lowest structure that was met by relaxing clusters onto the surface, and include any reaction, so the binding against free atoms is only a lower bound. A positive binding is a gain.", "known_errors": "This method missed our own marks against measurements. In r²SCAN+rVV10, dimers' binding on metals had a median error of 47% (0.09 eV; always guessing the measured median gives 34%), too strong in 6 of 14, with the right sign in 10 of 11 changes over 0.1 eV. Lone atoms' binding, nearly all on metals, had a median error of 26% (0.53 eV; always guessing the measured median gives 15%), too strong in 21 of 26, with the right sign in 48 of 62 changes over 0.1 eV. Whether the flat cluster of six is the lower gave the observed wetting in 50 of 59 pairs, and wrongly said 'wets' in 9 and 'does not wet' in 0, while guessing that metals alone are wetted gets 50. No nitride, silica or passivated face was among these. A search of twice the effort from another seed, on 5 random pairs of this sort, ended over 0.1 eV lower for 3 of 10 structures and as much higher for 1 (by at most 0.6 eV, or 4% of that one's binding against free atoms).", "doubts": ["Some of these results are doubtful; see the notes after them."], "energies_eV": {"binding per atom, against lone adatoms": {"r²SCAN+rVV10": 0.11, "PBEsol": 0.32, "rev-vdW-DF2": 0.14, "HSE06+D3(BJ)": -0.17}, "energy per atom over the bulk metal": {"r²SCAN+rVV10": 1.08, "PBEsol": 1.04, "rev-vdW-DF2": 1.01}, "binding per atom, against free atoms": {"r²SCAN+rVV10": 3.81, "PBEsol": 4.62, "rev-vdW-DF2": 4.02, "HSE06+D3(BJ)": 3.07}}, "agreement_on_the_sign": {"binding per atom, against lone adatoms": "the methods disagree"}, "structures_in_r²SCAN+rVV10": {"surface_cell_ang": [[12.49, 0.0], [0.0, 11.77]], "lowest": {"shape": "a line", "distances_between_neighbours_ang": [2.65], "each_atom's_nearest_in_the_slab_ang": ["P 2.31, P 2.31, P 2.37, P 2.41", "P 2.37, P 2.41, P 2.41, P 2.51"], "heights_over_the_clean_slab's_highest_atom_but_H_ang": [-2.45, -2.5], "slab_bonds_parted": {"In–P": 3}, "largest_move_of_a_slab_atom_but_H_ang": 3.28, "bader_charge_e": 1.39, "atoms'_Hirshfeld_moments_muB": [3.0, 3.2], "moment_of_the_cell_muB": 8.0, "highest_filled_and_lowest_empty_level_on_the_mesh_from_the_vacuum_eV": [-4.57, -3.97], "binding_within_the_cluster_lifted_off_and_frozen_eV": 1.53, "binding_of_that_frozen_cluster_to_the_slab_eV": 6.09, "distance_to_its_periodic_image_ang": 9.1, "atoms_from_its_middle_ang": ["Fe 0.00 -1.33 0.03", "Fe 0.00 1.33 -0.03"], "nearest_slab_atoms_ang": ["P -1.95 -0.08 0.13", "P 1.95 -0.08 0.13", "P 0.00 -2.77 -1.85", "P 0.00 2.75 1.87", "P 0.00 -2.61 2.06", "P 0.00 2.98 -1.90", "In -2.19 1.51 -1.91", "In 2.19 1.51 -1.91", "In 2.20 1.42 2.32", "In -2.20 1.42 2.32", "In 0.00 4.59 0.16"]}}, "states_in_HSE06+D3(BJ)": {"lowest": {"moment_of_the_cell_muB": 8.0, "highest_filled_and_lowest_empty_level_on_the_mesh_from_the_vacuum_eV": [-4.85, -3.64]}, "clean slab": {"band_edges_from_the_vacuum_on_a_2x2_mesh_through_Gamma_eV": [-5.6, -3.9]}}, "lone_adatom": {"binding_against_the_free_atom_eV": {"r²SCAN+rVV10": 3.7, "PBEsol": 4.29, "rev-vdW-DF2": 3.89, "HSE06+D3(BJ)": 3.25}, "in_r²SCAN+rVV10": {"each_atom's_nearest_in_the_slab_ang": ["P 2.37, P 2.38, P 2.38, P 2.39"], "heights_over_the_clean_slab's_highest_atom_but_H_ang": [-2.35], "slab_bonds_parted": {"In–P": 2}, "largest_move_of_a_slab_atom_but_H_ang": 3.48, "bader_charge_e": 0.82, "atoms'_Hirshfeld_moments_muB": [3.3], "moment_of_the_cell_muB": 4.0, "highest_filled_and_lowest_empty_level_on_the_mesh_from_the_vacuum_eV": [-4.69, -3.83]}}, "free_atom's_unpaired_electrons": {"r²SCAN+rVV10": 4.0, "PBEsol": 4.0, "rev-vdW-DF2": 4.0, "HSE06+D3(BJ)": 4.0}, "bulk_metal_cohesive_energy_eV": {"r²SCAN+rVV10": 4.88, "PBEsol": 5.66, "rev-vdW-DF2": 5.03}, "clean_slab_in_r²SCAN+rVV10": {"band_edges_from_the_vacuum_on_a_2x2_mesh_through_Gamma_eV": [-5.41, -4.07]}, "notes_on_the_results": {"doubts": ["The lone adatom lies 2.4 Å below the slab's highest atom but H, and so in the surface or a hollow of it.", "An atom of the lowest cluster lies 2.5 Å below the slab's highest atom but H, and so in the surface or a hollow of it.", "The cluster that the energies use lies wholly beneath the slab's top layer, so they say nothing of how the metal binds to this surface or wets it.", "On the learned potentials, bonds of the slab parted under 53% of the clusters of four that were let down on it. Such structures are many, so a lower one may well have been missed, for the lone adatom too."]}, "run_times": ["relaxations with a learned potential, and not DFT, 3 runs (61 to 62 atoms): 5 to 9 s each on one shared H100.", "search for a cluster's structures on the learned potential PET-MAD-S v1.6.0, 2 runs (61 to 62 atoms): 175 to 604 s each on 8 vCPUs (AMD EPYC).", "search for a cluster's structures on the learned potential PET-OMat-S v1.0.0, 2 runs (61 to 62 atoms): 189 to 443 s each on 8 vCPUs (AMD EPYC).", "r²SCAN+rVV10 points of a first look at a cluster, in the DFT code, 9 runs (61 to 62 atoms): 11 to 27 s each on one H100.", "r²SCAN+rVV10 points of a first look at a cluster (first steps chosen on PET-MAD-S v1.6.0, corrected to them), in the DFT code, 10 runs (61 to 62 atoms): 18 to 39 s each on one H100.", "r²SCAN+rVV10 points of a first look at a cluster (first steps chosen on PET-OMat-S v1.0.0, corrected to them), in the DFT code, 7 runs (61 to 62 atoms): 17 to 28 s each on one H100.", "r²SCAN+rVV10 points that relax a cluster (first steps chosen on PET-OMat-S v1.0.0, corrected to them), in the DFT code, 3 runs (62 atoms): 23 to 27 s each on one H100.", "r²SCAN+rVV10 points that relax a cluster, with the search for lower states (first steps chosen on PET-OMat-S v1.0.0, corrected to them), in the DFT code, 2 runs (62 atoms): 30 to 57 s each on one H100.", "search for a cluster's structures at the lone adatom's depth, on the learned potential PET-MAD-S v1.6.0, 3 runs (62 atoms): 121 to 221 s each on 16 vCPUs (AMD EPYC, Intel Xeon).", "search for a cluster's structures at the lone adatom's depth, on the learned potential PET-OMat-S v1.0.0, 3 runs (62 atoms): 86 to 112 s each on 16 vCPUs (AMD EPYC, Intel Xeon).", "r²SCAN+rVV10 points that relax a cluster (first steps chosen on PET-MAD-S v1.6.0, corrected to them), in the DFT code (62 atoms): 43 s on one H100.", "r²SCAN+rVV10 points that relax a cluster, with the search for lower states (first steps chosen on PET-MAD-S v1.6.0, corrected to them), in the DFT code (62 atoms): 42 s on one H100.", "PBEsol points that relax a cluster, with the search for lower states (first steps chosen on PET-MAD-S v1.6.0, corrected to them), in the DFT code (62 atoms): 45 s on one H100.", "rev-vdW-DF2 points that relax a cluster, with the search for lower states (first steps chosen on PET-MAD-S v1.6.0, corrected to them), in the DFT code (62 atoms): 66 s on one H100.", "HSE06+D3(BJ) single point of a cluster on its slab, with the search for lower states, in the DFT code, 4 runs (61 to 62 atoms): 44 to 135 s each on one H100.", "r²SCAN+rVV10 single points of a cluster lifted off its slab, with the search for lower states, in the DFT code, 2 runs (2 atoms): 24 to 35 s each on one H100.", "r²SCAN+rVV10 points that relax a cluster, with the search for lower states, in the DFT code, 3 runs (61 to 62 atoms): 18 to 40 s each on one H100.", "PBEsol points that relax a cluster, with the search for lower states, in the DFT code, 3 runs (61 to 62 atoms): 17 to 21 s each on one H100.", "rev-vdW-DF2 points that relax a cluster, with the search for lower states, in the DFT code, 3 runs (61 to 62 atoms): 22 to 26 s each on one H100.", "r²SCAN+rVV10 relaxation of a clean slab (60 atoms): 79 s on 16 vCPUs (AMD EPYC).", "test of whether clusters break a slab's bonds, on the learned potential PET-MAD-S v1.6.0 (64 atoms): 124 s on 4 vCPUs (Intel Xeon).", "test of whether clusters break a slab's bonds, on the learned potential PET-OMat-S v1.0.0 (64 atoms): 125 s on 4 vCPUs (AMD EPYC).", "drawing of a cluster's random starts, 5 runs (61 to 63 atoms): 2 to 3 s each on 4 vCPUs (AMD EPYC, Intel Xeon).", "r²SCAN+rVV10 points that relax a cluster, in the DFT code (61 atoms): 13 s on one H100.", "PBEsol relaxation of a clean slab, 2 runs (60 atoms): 11 to 75 s each on 16 vCPUs (AMD EPYC).", "rev-vdW-DF2 relaxation of a clean slab, 2 runs (60 atoms): 16 to 112 s each on 16 vCPUs (AMD EPYC).", "r²SCAN+rVV10 single point of a clean slab, with the search for lower states, in the DFT code (60 atoms): 176 s on 16 vCPUs (Intel Xeon 6975P-C).", "r²SCAN+rVV10 states of a free atom in the DFT code (1 atoms): 74 s on 8 vCPUs (AMD EPYC).", "r²SCAN+rVV10 relaxation of a bulk metal in the DFT code (1 atoms): 10 s on 8 vCPUs (AMD EPYC).", "r²SCAN+rVV10 single point of a clean slab, for its band edges, in the DFT code (60 atoms): 10 s on one H200.", "PBEsol single point of a clean slab, with the search for lower states, in the DFT code (60 atoms): 40 s on 16 vCPUs (AMD EPYC).", "PBEsol states of a free atom in the DFT code (1 atoms): 20 s on 8 vCPUs (AMD EPYC).", "PBEsol relaxation of a bulk metal in the DFT code (1 atoms): 8 s on 8 vCPUs (AMD EPYC).", "rev-vdW-DF2 single point of a clean slab, with the search for lower states, in the DFT code (60 atoms): 50 s on 16 vCPUs (AMD EPYC).", "rev-vdW-DF2 states of a free atom in the DFT code (1 atoms): 234 s on 8 vCPUs (AMD EPYC).", "rev-vdW-DF2 relaxation of a bulk metal in the DFT code (1 atoms): 9 s on 8 vCPUs (AMD EPYC).", "HSE06+D3(BJ) single point of a clean slab, with the search for lower states, in the DFT code (60 atoms): 35 s on one H200.", "HSE06+D3(BJ) states of a free atom in the DFT code (1 atoms): 105 s on 8 vCPUs (AMD EPYC 9755).", "HSE06+D3(BJ) single point of a clean slab, for its band edges, in the DFT code (60 atoms): 12 s on one H200."]}